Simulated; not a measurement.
{"formula": "Ba3In2Si4", "space_group": "C2/m", "property": "orbital make-up of the electronic states", "method": {"name": "r²SCAN, with Löwdin's projections of the states", "program": "our DFT code", "known_error": "In our tests on 61 crystals, our DFT code and VASP agreed within 0.05 eV on a centre and 1 point on a share nine times in ten, but another choice of orbitals often changes a share by 10 to 60% of itself, and typically moves a centre by 0.1 eV, or by 0.3 for an early metal's d and 0.7 for a metal's p."}, "notes": ["Our DFT code projects the states on free atoms' orbitals, made orthogonal by Löwdin's method, and our own script averages over energy, so counts and shares are approximate.", "A shell's centre is the mean energy of the middle 80% of its filled states, over all its element's atoms, and its marks are the means around their 10% and 90% points. Its count includes its share of the bonds, so a formally empty shell has one too.", "Energies are from the Fermi level, and states are counted down to −17 eV. A shell may have gaps between its marks, so its centre is a mean and needn't be a level. Weight in a distant band can pull a mark far out, and the centre too.", "Densities of states are of both spins, and are converged to about 5%, except beside narrow peaks and in dips. Those at the Fermi level are averaged over about 0.1 eV, so beside a steep edge they take in its tail.", "The rest of the states lies in shells that aren't named, such as most elements' outer s, or in no orbital, as between the atoms. Most metals' empty p shells aren't projected on, so their neighbours' counts and shares take in part of that weight.", "The empty d shell of Ba is projected on for the shares, and not for the counts.", "The d shell of Ba is wide enough to take in part of the neighbours' states, so its weight at the Fermi level can be too high.", "These states are calculated without spin–orbit coupling, which would split Ba 5p and In 5p."], "values": {"filled_shells": {"Ba 5p": {"electrons_per_atom": 5.9, "centre_eV": -13.83, "lower_mark_eV": -14.3, "upper_mark_eV": -13.1}, "In 5s": {"electrons_per_atom": 1.1, "centre_eV": -6.13, "lower_mark_eV": -9.2, "upper_mark_eV": -3.1}, "In 5p": {"electrons_per_atom": 2.2, "centre_eV": -3.62, "lower_mark_eV": -9.3, "upper_mark_eV": -1.0}, "Si 3p": {"electrons_per_atom": 3.4, "centre_eV": -2.3, "lower_mark_eV": -6.5, "upper_mark_eV": -0.6}}, "states_at_the_fermi_level_per_eV_per_atom": 0.18, "mean_states_per_eV_per_atom_in_ranges_from_the_fermi_level": {"−1.5 to 0 eV": 0.5, "−0.3 to 0 eV": 0.29, "0 to 0.3 eV": 0.12, "0 to 1.5 eV": 0.36}, "shares_at_the_fermi_level_percent": {"Si 3p": 55, "Ba 5d": 27, "In 5p": 4, "In 5s": 2, "the rest": 12}, "states_at_the_fermi_level_per_eV_per_atom_of_its_element": {"Ba 5d": 0.15, "In 5s": 0.013, "In 5p": 0.032, "Si 3p": 0.23}}, "structure": {"cell": {"a": 13.265, "b": 4.385, "c": 9.276, "beta": 110.1}, "sites": [["Ba", "2a", 0, 0, 0], ["Ba", "4i", 0.3999, 0, 0.3204], ["In", "4i", 0.2996, 0, 0.6689], ["Si", "4i", 0.1117, 0, 0.3977], ["Si", "4i", 0.2792, 0, 0.9569]], "relaxed_in": "r²SCAN", "starting_structure": "a guess, made by putting other elements into a structure that a learned potential had relaxed, and scaling its cell"}, "ground_state": {"method": "r²SCAN", "program": "our DFT code", "energy_above_hull_meV_per_atom": 102, "magnetic_order": "none"}, "notes_on_the_results": {"notes": ["Within 1.5 eV of the Fermi level the density of states, per eV and atom and averaged over about 0.1 eV, is highest (0.70) at −1.15 eV. Within 1.5 eV of the Fermi level it is lowest (0.12) at +0.15 eV."]}, "run_times": {"this_property": ["Our DFT code, r²SCAN single point with density of states, 2 runs (9 atoms, 324 k-points, 2,048-point k-mesh for the density of states): 43 to 61 s each on 16 vCPUs (AMD EPYC).", "Of these, the runs added for the analysis of the shells (methods run: r²SCAN) used 11 vCPU-minutes.", "Of these, the runs added for the analysis of the Fermi level (methods run: r²SCAN) used 16 vCPU-minutes.", "A calculation may also rest on runs that weren't added for it."]}}